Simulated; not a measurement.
{"formula": "AgTeF5", "space_group": "Pnma", "property": "effective masses", "method": {"name": "r²SCAN+rVV10 without spin–orbit coupling or phonons, as the bare bands' conductivity masses, averaged over each edge's carriers at 300 K", "program": "The DFT code and BoltzTraP2 26.3.1", "known_error": "We have no test on bands as narrow as its holes', whose masses depend strongly on the functional, and whose real carriers often hop as small polarons, while in our tests the electrons' masses of 12 semiconductors were 8% off HSE06's."}, "notes": ["The layers lie in the bc plane.", "A carrier's mass is the harmonic mean over directions.", "The distance to the next band is the least at one k-point, among the states within 0.1 eV of the edge.", "Spin–orbit coupling on its heavy atoms can change the masses markedly.", "Values are capped at 50 mₑ. A heavier mass is only rough, and the interpolation's noise can make it far too light.", "Coordinates of k are in the reciprocal axes of the conventional cell.", "The remaining notes are on the crystal's structure and ground state.", "r²SCAN+rVV10 puts Cu's and Ag's filled d levels too high, so such a compound's gap is typically 1 to 2 eV too narrow, and can close.", "With spin–orbit coupling a gap in r²SCAN+rVV10 is usually too narrow, so it needn't be nearer the real one than the gap without."], "caution": "Some of these results are doubtful; see the notes after them.", "values": {"electron_mass_mₑ": 1.2, "electron_masses_by_direction_mₑ": {"along a": 1.0, "along c": 1.1, "along b": 1.4}, "electron_mass_within_layers_mₑ": 1.2, "electron_density_of_states_mass_mₑ": 1.2, "effective_density_of_conduction_states_at_300_K_per_cm3": 3.1e+19, "conduction_bottom_at": "Γ", "distance_to_the_next_conduction_band_eV": 0.07, "hole_mass_mₑ": 9.3, "hole_masses_by_direction_mₑ": {"along c": 3.2, "along b": "over 50", "along a": "over 50"}, "hole_mass_within_layers_mₑ": 6.2, "hole_density_of_states_mass_mₑ": 19, "effective_density_of_valence_states_at_300_K_per_cm3": 2.1e+21, "valence_top_at": "Γ", "distance_to_the_next_valence_band_eV": 0.0}, "structure": {"cell": {"a": 16.26, "b": 5.665, "c": 4.32}, "sites": [["Ag", "4c", 0.0608, 0.25, 0.2275], ["Te", "4c", 0.3445, 0.25, 0.3553], ["F", "4c", 0.4329, 0.25, 0.6485], ["F", "8d", 0.0794, 0.4974, 0.6989], ["F", "8d", 0.1933, 0.5111, 0.1561]], "relaxed_in": "r²SCAN+rVV10", "starting_structure": "a guess, made by putting other elements into another crystal's structure, and relaxing or resizing it with learned potentials"}, "ground_state": {"method": "r²SCAN+rVV10", "program": "dft", "energy_above_hull_meV_per_atom": 0, "magnetic_order": "none"}, "notes_on_the_results": {"notes": ["Holes, whose edge lies at Γ: 3.17 mₑ along c, 140 along b and over 8300 along a, with a harmonic mean of 9.30. Within the layers the mass runs from 3.17 mₑ along c to 140 along b, with a harmonic mean of 6.20, or 5.97 with the heavier counted as 50. Their density-of-states mass, with all bands and valleys, is 19.1 mₑ. Two bands meet at the edge, to within 5 meV.", "With spin–orbit coupling the valence top is at a point near k = (0.33, 0.33, 0), so the holes' masses may differ from these.", "The remaining notes are on the crystal's structure and ground state.", "The ground state's band edges weren't searched for again with spin–orbit coupling, so its gap with that may be too wide."]}, "run_times": {"this_property": ["r²SCAN+rVV10 single point with band energies, 6 runs (28 atoms, 24 k-points): from 13 s (bands at 36 k-points) to 66 s (bands at 320 k-points) on 16 vCPUs (AMD EPYC), summing to 3.0 min.", "r²SCAN+rVV10 single point with band energies (28 atoms, 24 k-points, bands at 1 k-point): 15 s on 4 vCPUs (AMD EPYC).", "BoltzTraP2, band interpolation and Boltzmann transport (28 atoms, 22 bands, 322 irreducible k-points): 19 s on 4 vCPUs (AMD EPYC).", "Together these used 50 vCPU-minutes."]}}